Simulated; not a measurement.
{"title": "Ordered monolayers of R–PO(OH)₂ (R = 11-aminoundecyl) on bare Ag(111)", "method": "Plane-wave PAW DFT in VASP 6.6.1, at 0 K with no vibrations. rev-vdW-DF2 relaxed the structures, and r²SCAN+rVV10, optB88-vdW and BEEF-vdW are single points on those. The three vdW-DFs use VASP's recommended PAW datasets at 500 eV, and r²SCAN+rVV10 harder ones at 600 eV. The single points have real-space projectors, a dipole correction and on a metal a finer mesh of k-points than the relaxations. Smearing is Gaussian, of 0.15 eV on a metal and otherwise 0.03, and energies are extrapolated to none. At each density, rigid molecules with extended chains were packed from random starts, the learned potential PET-MAD-S with D3 relaxed and varied the best of those, and DFT relaxed the lowest few. The free molecule is the lowest of up to four conformers, with its chain extended. A second search on the potential began from the lowest arrangements of the heads and their protons that it had found with ethyl tails.", "known_errors": "This kind of calculation missed our marks against measured monolayers, each of which was compared at its measured density, or else at the one with the lowest energy per molecule. For 33 layers the change of work function was off by 0.5 to 0.6 eV (69 to 87%, by the functional), mostly too negative, which is about as poor as guessing one value. Only 8 of those were measured from a clean face, and there rev-vdW-DF2 was off by 0.4 eV (56%). The tilts of 22 were off by 23° (109%), mostly too large. The thicknesses of 13 were off by 18%, and the densities of 18 by 19%, both mostly too small. The energies are unchecked. A second, harder search of 55 random layers found a packing over 0.1 eV lower for 3 of them, by up to 0.3 eV (16%). It moved their changes of work function, which depend strongly on the packing, by about 0.14 eV (12%) on average, and by up to 1.6 eV. Finer k-points moved 16 layers' energies by at most 0.02 eV (0.3% on average). The layer is a perfect crystal with at most three molecules in its cell, on a flat face. So small a cell can space the heads unevenly, which overstates a layer's crowding. A real layer has disordered chains, domains and pinholes, and may rebuild the face, as thiolates do on Cu, Ag and Au by binding adatoms. The search started from the stated form of the head, with acidic protons free to move, so another form may be lower. No barrier to forming the layer, or to its falling apart, was calculated. The energies leave out the entropy that a gas loses on binding, and any solvent, so they don't by themselves say which density forms. ", "face": {"name": "bare Ag(111)", "made": "The slab was cut from the bulk crystal, with 4 atomic layers. The lowest 2 are held at the bulk's places. It keeps the lattice constants of r²SCAN+rVV10, and was relaxed again in each layer's own cell."}, "molecule": {"formula": "C₁₁H₂₆NO₃P", "smiles": "OP(=O)(O)CCCCCCCCCCCN", "R": "11-aminoundecyl"}, "equation": "R–PO(OH)₂ → RPO₃H* + ½ H₂", "notation": "* marks what is on the face, and a negative energy is downhill from the clean face and the gas. A tilt is from the face's normal, and the thickness runs from the clean face's highest atom to each molecule's highest, both other than H, and is averaged over the cell's molecules. The change of work function is that of the vacuum level over the face, against that under the slab.", "layers": [{"molecules_per_nm²": 4.63, "area_per_molecule_Å²": 21.6, "molecules_in_the_cell": 1, "k_points": "10×10", "energy_of_the_equation_per_molecule_eV": {"rev-vdW-DF2": -1.98, "r²SCAN+rVV10": -2.33, "optB88-vdW": -2.55, "BEEF-vdW": -1.3}, "energy_per_area_in_rev-vdW-DF2_eV_per_nm²": -9.2, "change_of_work_function_eV": {"rev-vdW-DF2": -1.64, "r²SCAN+rVV10": -1.6, "optB88-vdW": -1.64, "BEEF-vdW": -1.4}, "work_function_of_the_clean_slab_eV": {"rev-vdW-DF2": 4.77, "r²SCAN+rVV10": 4.53, "optB88-vdW": 4.8, "BEEF-vdW": 4.65}, "tilt_of_each_tail_degrees": [38], "thickness_Å": 15.0, "gauche_bonds_within_the_cell's_tails": 0, "each_molecule's_bonds_to_the_face_Å": ["O–Ag 2.26, O–Ag 2.40, O–Ag 2.53"], "packings_relaxed_with_the_potential": 226, "DFT's_other_packings_above_it_eV_per_molecule": [0.0, 0.0]}, {"molecules_per_nm²": 3.97, "area_per_molecule_Å²": 25.2, "molecules_in_the_cell": 2, "k_points": "4×9", "energy_of_the_equation_per_molecule_eV": {"rev-vdW-DF2": -2.05, "r²SCAN+rVV10": -2.35, "optB88-vdW": -2.6, "BEEF-vdW": -1.51}, "energy_per_area_in_rev-vdW-DF2_eV_per_nm²": -8.1, "change_of_work_function_eV": {"rev-vdW-DF2": -1.09, "r²SCAN+rVV10": -1.05, "optB88-vdW": -1.05, "BEEF-vdW": -0.87}, "work_function_of_the_clean_slab_eV": {"rev-vdW-DF2": 4.8, "r²SCAN+rVV10": 4.55, "optB88-vdW": 4.81, "BEEF-vdW": 4.67}, "tilt_of_each_tail_degrees": [44, 46], "thickness_Å": 13.7, "gauche_bonds_within_the_cell's_tails": 0, "each_molecule's_bonds_to_the_face_Å": ["O–Ag 2.33, O–Ag 2.36", "O–Ag 2.33, O–Ag 2.37, O–Ag 2.43, O–Ag 2.45"], "packings_relaxed_with_the_potential": 240, "DFT's_other_packings_above_it_eV_per_molecule": [0.08, 0.09, 0.09]}, {"molecules_per_nm²": 3.47, "area_per_molecule_Å²": 28.8, "molecules_in_the_cell": 1, "k_points": "7×8", "energy_of_the_equation_per_molecule_eV": {"rev-vdW-DF2": -1.99, "r²SCAN+rVV10": -2.27, "optB88-vdW": -2.52, "BEEF-vdW": -1.48}, "energy_per_area_in_rev-vdW-DF2_eV_per_nm²": -6.9, "change_of_work_function_eV": {"rev-vdW-DF2": -1.19, "r²SCAN+rVV10": -1.15, "optB88-vdW": -1.16, "BEEF-vdW": -0.98}, "work_function_of_the_clean_slab_eV": {"rev-vdW-DF2": 4.81, "r²SCAN+rVV10": 4.56, "optB88-vdW": 4.82, "BEEF-vdW": 4.68}, "tilt_of_each_tail_degrees": [52], "thickness_Å": 12.2, "gauche_bonds_within_the_cell's_tails": 0, "each_molecule's_bonds_to_the_face_Å": ["O–Ag 2.34, O–Ag 2.34, O–Ag 2.52"], "packings_relaxed_with_the_potential": 236, "DFT's_other_packings_above_it_eV_per_molecule": [0.04, 0.07, 0.12]}], "between_the_densities": {"molecules_per_nm²_with_the_lowest_energy_per_molecule": {"rev-vdW-DF2": 3.97, "r²SCAN+rVV10": 3.97, "optB88-vdW": 3.97, "BEEF-vdW": 3.97}, "one_density_is_within_0.05_eV_of_the_lowest_in_every_method": true, "energy_of_each_added_molecule_eV": {"from 3.47 to 3.97 per nm²": {"rev-vdW-DF2": -2.5, "r²SCAN+rVV10": -2.9, "optB88-vdW": -3.1, "BEEF-vdW": -1.7}, "from 3.97 to 4.63 per nm²": {"rev-vdW-DF2": -1.6, "r²SCAN+rVV10": -2.2, "optB88-vdW": -2.3, "BEEF-vdW": -0.1}}, "note": "An added molecule's energy is a small difference between two layers, which magnifies their errors several times."}, "structure_of_one_layer": {"molecules_per_nm²": 4.63, "cell_Å": [[-4.324, 2.496, 0.0], [0.0, -4.993, 0.0], [0.0, 0.0, 42.0]], "atoms_Å": ["Ag -1.44 -0.83 1.00 held", "Ag 0.00 -1.66 3.35 held", "Ag -2.87 -0.00 5.73", "Ag -1.44 -0.85 8.09", "Ag -2.88 1.66 1.00 held", "Ag -1.44 0.83 3.35 held", "Ag 0.01 -0.02 5.75", "Ag -2.89 1.67 8.13", "Ag 0.00 -3.33 1.00 held", "Ag -2.88 -1.66 3.35 held", "Ag -1.45 -2.49 5.72", "Ag 0.05 -3.31 8.00", "O -1.12 -3.25 9.94", "P -1.05 -4.48 10.86", "O -1.94 -5.64 10.42", "O 0.48 -4.99 10.89", "C -1.45 -3.98 12.54", "C -0.46 -2.96 13.12", "C -0.90 -2.45 14.50", "C 0.10 -1.49 15.14", "C -0.37 -0.97 16.50", "C 0.62 -0.00 17.16", "C 0.15 0.51 18.52", "C 1.13 1.48 19.18", "C 0.68 1.97 20.55", "C 1.64 2.97 21.18", "C 1.20 3.43 22.57", "N 2.10 4.48 23.07", "H 1.18 -4.27 10.78", "H -2.47 -3.56 12.50", "H -1.49 -4.89 13.17", "H -0.35 -2.12 12.42", "H 0.54 -3.42 13.21", "H -1.07 -3.31 15.17", "H -1.88 -1.95 14.40", "H 1.07 -2.00 15.26", "H 0.28 -0.63 14.46", "H -0.55 -1.82 17.18", "H -1.35 -0.46 16.39", "H 0.80 0.85 16.48", "H 1.60 -0.51 17.28", "H -0.83 1.02 18.40", "H -0.04 -0.35 19.19", "H 1.30 2.34 18.51", "H 2.12 0.98 19.28", "H -0.33 2.43 20.47", "H 0.57 1.10 21.23", "H 1.75 3.85 20.53", "H 2.64 2.51 21.26", "H 1.14 2.54 23.23", "H 0.18 3.85 22.51", "H 3.07 4.15 23.05", "H 1.89 4.70 24.05"]}, "run_times": ["rev-vdW-DF2 relaxation of a molecule in VASP, with the learned potential PET-MAD-S choosing the steps, 4 runs (42 atoms): 250 to 518 s each on 32 vCPUs (AMD EPYC, Intel Xeon).", "single points of a molecule in VASP, in rev-vdW-DF2, optB88-vdW, BEEF-vdW (42 atoms): 497 s on 32 vCPUs (AMD EPYC).", "single points of a molecule in VASP, in r²SCAN+rVV10 (42 atoms): 528 s on 32 vCPUs (Intel Xeon).", "rev-vdW-DF2 relaxation of a molecule in VASP, with the learned potential PET-MAD-S choosing the steps (2 atoms): 160 s on 8 vCPUs (AMD EPYC).", "single points of a molecule in VASP, in rev-vdW-DF2, optB88-vdW, BEEF-vdW (2 atoms): 206 s on 8 vCPUs (AMD EPYC).", "single points of a molecule in VASP, in r²SCAN+rVV10 (2 atoms): 183 s on 8 vCPUs (AMD EPYC).", "search over packings with the learned potential PET-MAD-S and D3, 12 runs (24 to 57 atoms): 135 to 407 s each on 16 vCPUs (AMD EPYC, Intel Xeon).", "rev-vdW-DF2 relaxation in VASP, with the learned potential PET-MAD-S choosing the steps, 11 runs (53 to 110 atoms): 732 to 2,963 s each on 32 vCPUs (AMD EPYC, Intel Xeon).", "rev-vdW-DF2 relaxation in VASP, with the learned potential PET-MAD-S choosing the steps, 6 runs (12 to 28 atoms): 298 to 914 s each on 16 vCPUs (AMD EPYC, Intel Xeon).", "single points in VASP, in rev-vdW-DF2, optB88-vdW, BEEF-vdW, 3 runs (53 to 110 atoms): 1,489 to 3,572 s each on 32 vCPUs (AMD EPYC, Intel Xeon).", "single points in VASP, in r²SCAN+rVV10, 6 runs (12 to 110 atoms): 882 to 6,410 s each on 32 vCPUs (AMD EPYC, Intel Xeon).", "single points in VASP, in rev-vdW-DF2, with spin, 3 runs (53 to 110 atoms): 466 to 984 s each on 32 vCPUs (AMD EPYC).", "single points in VASP, in rev-vdW-DF2, optB88-vdW, BEEF-vdW, 3 runs (12 to 28 atoms): 939 to 2,211 s each on 16 vCPUs (AMD EPYC).", "search over packings with the learned potential PET-MAD-S and D3, 6 runs (52 to 110 atoms): 248 to 783 s each on 32 vCPUs (AMD EPYC, Intel Xeon)."]}